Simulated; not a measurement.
{"formula": "Mn3Ga4", "space_group": "C2/m", "property": "orbital make-up of the electronic states", "method": {"name": "r²SCAN, with Löwdin's projections of the states", "program": "our DFT code", "known_error": "In our tests on 61 crystals, our DFT code and VASP agreed within 0.05 eV on a centre and 1 point on a share nine times in ten, but another choice of orbitals often changes a share by 10 to 60% of itself, and typically moves a centre by 0.1 eV, or by 0.3 for an early metal's d and 0.7 for a metal's p."}, "notes": ["Our DFT code projects the states on free atoms' orbitals, made orthogonal by Löwdin's method, and our own script averages over energy, so counts and shares are approximate.", "A shell's centre is the mean energy of the middle 80% of its filled states, over all its element's atoms, and its marks are the means around their 10% and 90% points. Its count includes its share of the bonds, so a formally empty shell has one too.", "Energies are from the Fermi level, and states are counted down to −12 eV, or −17 for Ga 4s and Ga 4p. A shell may have gaps between its marks, so its centre is a mean and needn't be a level. Weight in a distant band can pull a mark far out, and the centre too.", "Densities of states are of both spins, and are converged to about 5%, except beside narrow peaks and in dips. Those at the Fermi level are averaged over about 0.1 eV, so beside a steep edge they take in its tail.", "The rest of the states lies in shells that aren't named, such as most elements' outer s, or in no orbital, as between the atoms. Most metals' empty p shells aren't projected on, so their neighbours' counts and shares take in part of that weight.", "The remaining notes are on the crystal's structure and ground state.", "r²SCAN can give a metal moments that are too large, or that the real one lacks, and can choose the wrong order.", "r²SCAN's large moments on Mn made several metals' volumes over 5% too large in our tests."], "caution": "The crystal's structure or ground state is in some doubt; see the notes after the results.", "structure": {"cell": {"a": 10.341, "b": 8.022, "c": 8.015, "beta": 106.83}, "sites": [["Mn", "2a", 0, 0, 0], ["Mn", "4i", 0.2326, 0, 0.6347], ["Mn", "4i", 0.4915, 0, 0.3181], ["Mn", "8j", 0.1346, 0.209, 0.849], ["Ga", "4i", 0.0335, 0, 0.3457], ["Ga", "4i", 0.2751, 0, 0.0623], ["Ga", "8j", 0.1107, 0.2878, 0.158], ["Ga", "8j", 0.1448, 0.2986, 0.5456]], "relaxed_in": "r²SCAN", "starting_structure": "a guess, made by putting other elements into another crystal's structure, and relaxing or resizing it with learned potentials"}, "values": {"filled_shells": {"Mn 3d": {"electrons_per_atom": 5.7, "centre_eV": -2.54, "lower_mark_eV": -4.3, "upper_mark_eV": -0.7}, "Ga 4s": {"electrons_per_atom": 1.2, "centre_eV": -6.47, "lower_mark_eV": -9.7, "upper_mark_eV": -2.2}, "Ga 4p": {"electrons_per_atom": 2.3, "centre_eV": -3.63, "lower_mark_eV": -8.2, "upper_mark_eV": -0.8}}, "states_at_the_fermi_level_per_eV_per_atom": 0.48, "mean_states_per_eV_per_atom_in_ranges_from_the_fermi_level": {"−1.5 to 0 eV": 0.59, "−0.3 to 0 eV": 0.55, "0 to 0.3 eV": 0.5, "0 to 1.5 eV": 0.47}, "shares_at_the_fermi_level_percent": {"Mn 3d": 64, "Ga 4p": 26, "Ga 4s": 4, "the rest": 6}, "states_at_the_fermi_level_per_eV_per_atom_of_its_element": {"Mn 3d": 0.72, "Ga 4s": 0.037, "Ga 4p": 0.22}}, "ground_state": {"method": "r²SCAN", "program": "our DFT code", "energy_above_hull_meV_per_atom": 58, "magnetic_order": "antiferromagnetic"}, "notes_on_the_results": {"notes": ["Within 1.5 eV of the Fermi level the density of states, per eV and atom and averaged over about 0.1 eV, is highest (0.67) at the lower end of that range. Within 1.5 eV of the Fermi level it is lowest (0.39) at +0.90 eV.", "The remaining notes are on the crystal's structure and ground state.", "In its magnetic order, a distortion shifts atoms by up to 0.06 Å, which is averaged out in the structure that is given."]}, "run_times": {"this_property": ["Our DFT code, r²SCAN single point with density of states (42 atoms, 96 k-points, 528-point k-mesh for the density of states, spin-polarised): 19 min on 16 vCPUs (Intel Xeon)."]}}